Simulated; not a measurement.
{"formula": "Cs2LiScAs2", "space_group": "Ibam", "property": "band gap", "method": {"name": "HSE06, without phonons or spin–orbit coupling, but for the values that name the coupling", "program": "dft", "known_error": "In our tests on 150 semiconductors to which it gave 1 to 4 eV, HSE06 missed the measured gap by 0.3 eV on average, and was up to about 1 eV too narrow in ionic ones."}, "notes": ["HSE06's band edges were sought on its k-mesh, at points where the ground state's bands lie at or near their edges, and where its own levels pointed to a narrower gap. So a place that symmetry doesn't fix is usually taken from those bands, and is only rough.", "Coordinates of k are in the reciprocal axes of the conventional cell."], "values": {"band_gap_eV": 1.73, "gap_type": "indirect", "valence_top_at": "near k = (0.5, 0, 0)", "conduction_bottom_at": "Γ", "least_direct_gap_eV": 1.96, "least_direct_gap_at": "near k = (0.5, 0, 0)", "band_gap_with_spin_orbit_eV": 1.73}, "structure": {"cell": {"a": 6.714, "b": 16.308, "c": 6.746}, "sites": [["Cs", "8j", 0.2146, 0.1807, 0], ["Li", "4a", 0, 0, 0.25], ["Sc", "4b", 0.5, 0, 0.25], ["As", "8j", 0.2324, 0.4178, 0]], "relaxed_in": "r²SCAN+rVV10", "starting_structure": "a guess, made by putting other elements into another crystal's structure, and relaxing or resizing it with learned potentials"}, "ground_state": {"method": "r²SCAN+rVV10", "program": "dft", "energy_above_hull_meV_per_atom": 0, "band_gap_eV": 1.34, "magnetic_order": "none"}, "notes_on_the_results": {"notes": ["Spin–orbit coupling doesn't change the gap in r²SCAN on this structure, and so is taken not to change HSE06's."]}, "run_times": {"this_property": ["HSE06 single point with band energies (12 atoms, 48 k-points, bands at 2 k-points): 20 s on 16 vCPUs (AMD EPYC).", "r²SCAN single point, 2 runs (12 atoms): 9 s (32 k-points) and 17 s (120 k-points) on 4 vCPUs (Intel Xeon).", "r²SCAN single point with band energies (12 atoms, 32 k-points, bands at 61 k-points): 9 s on 16 vCPUs (AMD EPYC).", "r²SCAN single point with band energies, 2 runs (12 atoms, 32 k-points): 10 s (bands at 11 k-points) and 12 s (bands at 23 k-points) on 4 vCPUs (AMD EPYC).", "r²SCAN+SOC single point with band energies (12 atoms, 32 k-points, with a search for the band edges over many further k-points): 20 s on 16 vCPUs (AMD EPYC).", "Together these used 16 vCPU-minutes.", "Of these, the runs added for a study of the band edges with spin–orbit coupling (methods run: r²SCAN, r²SCAN+SOC) used 11 vCPU-minutes.", "A calculation may also rest on runs that weren't added for it."]}}